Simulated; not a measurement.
{"material": "P2₁/c Pb₂O₃(10-1) on F-43m CdS(110)", "family": "junctions of semiconductors and insulators", "design": {"substrate": "CdS F-43m", "film": "Pb2O3", "fit": 1}, "method": "One abrupt interface between two stoichiometric slabs in vacuum, at 0 K, with the film strained to the substrate. Indices are on the axes of each space group's standard setting. Each crystal was relaxed beforehand in r²SCAN+rVV10 in VASP. The learned potential PET-MAD ranked its faces and endings, and with D3 chose the arrangement, and but for magnetic metals and some other magnets set the film's thinning and inner displacements and each slab's far face, which DFT holds as they are. r²SCAN+rVV10 in our DFT code (PAW, 480 eV, dipole correction) relaxed up to 6 Å on each side of the interface, and the same atoms of each slab alone, for up to three pairs of endings. The values are those of the pair with the highest work of separation less the cost of its two cuts, which is the potential's less what the bare slabs gain in DFT. Band edges are those of the unstrained bulk crystals in HSE06, plus any spin–orbit shift from r²SCAN in VASP, lined up by the atoms' potentials in each slab's middle, and followed to the interface along any field there.", "check_against_measurements": {"summary": "The valence offsets were compared with published measurements on 103 pairs, whatever face was measured, and the conduction offsets on 40, many of them derived from measured gaps. They were 0.91 and 0.93 eV off (root mean square). Half of the valence offsets were within 0.38 eV, but 19 missed by over 1 eV, and the worst by 3.9 eV. Sorted afterwards, those with a face that is said to be made neutral by a partly filled plane, or with a warning of a field, did no better than predicting no change, and those with a gap of over 6 eV were about 1.2 eV off. The work and the dipole are unchecked. About a fifth of the library was added after this comparison: most of its magnets, ordered alloys and semimetals, every crystal of over 24 atoms, and those with Pr, Nd or a noble gas.", "properties": {"valence offset": {"bar": "missed, with a mean error in a change of 0.92 eV, against a bar of 0.35 and 1.76 for predicting no change", "least_change_taken_as_resolved": "0.95 eV"}, "conduction offset": {"bar": "missed, with a mean error in a change of 0.70 eV, against a bar of 0.35 and 1.42 for predicting no change", "least_change_taken_as_resolved": "0.95 eV"}}}, "known_limit": "Our DFT code often warns that a k-mesh, which is shifted off Γ, lacks the crystal's symmetry. For 107 bulk crystals with that warning, the HSE06 gaps were within 0.1 eV of VASP's. Its effect on the slabs is untested.", "warnings": ["Nothing tests how far the two crystals would react in time, or whether this interface could be grown. Other faces, endings or oxygen contents can give very different values."], "substrate": {"formula": "CdS", "space_group": "F-43m", "lattice_lengths_A": [5.862, 5.862, 5.862], "face": "(110)", "cells_in_the_ending": 1, "outer_planes_before_relaxing": "CdS, CdS at 2.1 Å", "on_the_relaxed_bare_face": "each element's outermost atom lies at a depth of 0.0 Å for S and 0.7 Å for Cd", "hse06_gap_eV": 2.11, "r2scan_rvv10_gap_without_spin_orbit_coupling_eV": 1.5, "spin_orbit_coupling_included": true, "bare_ionisation_energy_eV": 6.69, "bare_electron_affinity_eV": 4.58}, "film": {"formula": "Pb2O3", "space_group": "P2_1/c", "lattice_lengths_A": [7.562, 5.659, 7.824], "face": "(10-1)", "cells_in_the_ending": 1, "outer_planes_before_relaxing": "O, O₂ at 0.5 Å, Pb₂ at 1.1 Å, Pb₂ at 1.5 Å", "on_the_relaxed_bare_face": "each element's outermost atom lies at a depth of 0.0 Å for O and 0.9 Å for Pb", "note": "The lattice lengths are the unstrained crystal's, and the bare levels the strained film's.", "hse06_gap_eV": 1.99, "r2scan_rvv10_gap_without_spin_orbit_coupling_eV": 1.41, "spin_orbit_coupling_included": true, "bare_ionisation_energy_eV": 6.52, "bare_electron_affinity_eV": 4.53}, "fit": "1 cell of Pb₂O₃(10-1) on 2 of CdS(110), with [010] along [001], in 48.6 Å² and 114 atoms; the film is strained by +3.6% and −2.4% in the plane and +0.0% along its normal", "values": {"valence_offset_eV": 0.16, "conduction_offset_eV": 0.04, "work_of_separation_J_per_m2": 0.9, "shortest_distance_across_A": 1.64, "interface_dipole_eV": -0.01, "alignment": "between types I and II, as the two conduction edges are nearly level"}, "standard_errors": {}, "definitions": {"valence_offset_eV": "The film's valence edge less the substrate's.", "conduction_offset_eV": "The film's conduction edge less the substrate's.", "work_of_separation_J_per_m2": "The energy to part the interface into two relaxed slabs, with the film still strained.", "shortest_distance_across_A": "The shortest distance between an atom of the substrate and one of the film.", "interface_dipole_eV": "How far joining raises the film's levels against the substrate's, from where a common vacuum level puts them."}, "search": ["the learned potential PET-MAD, with D3's dispersion, relaxed 32 placings, and has a work of separation of 0.92 J/m² for this one", "CdS ends, before relaxing and in one cell of its face, in CdS, CdS at 2.1 Å", "Pb₂O₃ ends, before relaxing and in one cell of its face, in O, O₂ at 0.5 Å, Pb₂ at 1.1 Å, Pb₂ at 1.5 Å"], "other_endings": [], "bonding": "shortest distance across 1.64 Å (O–S, the film's atom first); contacts within 1.17 times their covalent radii and 0.7 Å of both atoms' shortest: O–S 2.1 per nm² at 1.64 Å, O–Cd 4.1 per nm² at 2.16–2.18 Å", "structure": {"cell_A": [[0.0, 5.862, 0.0], [-8.29, 0.0, 0.0], [0.0, 0.0, 57.6]], "symbols": "Cd S Cd S Cd S Cd S Cd S Cd S Cd S Cd S Cd S Cd S Cd S Cd S Cd S Cd S Cd S Cd S Cd S Cd S Cd S Cd S Cd S Cd S O O O Pb Pb Pb Pb O O O O O O Pb Pb Pb Pb O O O O O O Pb Pb Pb Pb O O O O O O Pb Pb Pb Pb O O O O O O Pb Pb Pb Pb O O O O O O Pb Pb Pb Pb O O O O O O Pb Pb Pb Pb O O O", "substrate_atoms": 44, "positions_from_the_learned_potential_A": [[-4.14, 0.44, 7.57], [-2.06, 1.59, 6.92], [-2.07, 2.96, 9.02], [-4.14, 4.42, 9.19], [-4.14, 0.05, 11.25], [-2.07, 1.51, 11.16], [-2.07, 2.93, 13.26], [-4.15, 4.4, 13.26], [-4.15, 0.0, 15.34], [-2.07, 1.47, 15.34], [-2.07, 2.93, 17.41], [-4.15, 4.4, 17.41], [-4.15, 0.0, 19.48], [-2.07, 1.47, 19.48], [-2.07, 2.93, 21.55], [-4.15, 4.4, 21.55], [-4.18, 0.01, 23.62], [-2.08, 1.43, 23.57], [-2.13, 2.82, 25.67], [-4.12, 4.4, 25.68], [-4.01, 5.74, 27.8], [-2.16, 1.56, 27.81], [-8.28, 0.44, 7.57], [-6.21, 1.59, 6.92], [-6.21, 2.96, 9.02], [-8.28, 4.42, 9.19], [-8.29, 0.05, 11.25], [-6.21, 1.51, 11.16], [-6.22, 2.93, 13.26], [0.0, 4.4, 13.26], [0.0, 0.0, 15.34], [-6.22, 1.47, 15.34], [-6.22, 2.93, 17.41], [0.0, 4.4, 17.41], [0.0, 0.0, 19.48], [-6.22, 1.47, 19.48], [-6.22, 2.93, 21.55], [0.0, 4.4, 21.55], [-8.28, 0.01, 23.6], [-6.23, 1.5, 23.67], [-6.22, 3.07, 25.71], [-0.08, 4.35, 25.62], [-0.14, 0.13, 27.51], [-6.15, 1.34, 27.61], [-1.6, 3.73, 50.68], [-3.28, 0.74, 50.5], [-4.99, 3.52, 50.16], [-5.43, 5.61, 49.8], [-1.57, 5.63, 49.71], [-3.16, 2.71, 49.58], [-7.7, 2.81, 49.66], [-7.89, 5.06, 49.12], [-1.29, 1.69, 48.73], [-2.67, 4.61, 48.2], [-4.06, 1.86, 47.75], [-5.51, 4.99, 47.48], [-7.13, 2.26, 47.35], [-7.65, 0.07, 46.77], [-3.69, 5.84, 46.66], [-5.41, 2.98, 46.38], [-1.52, 2.95, 46.3], [-1.92, 0.71, 45.8], [-3.62, 3.9, 45.61], [-4.96, 1.06, 45.22], [-6.41, 3.99, 44.63], [-7.76, 0.96, 44.22], [-1.1, 3.64, 43.99], [-1.58, 0.01, 43.55], [-5.93, 0.03, 43.52], [-7.62, 2.9, 43.12], [-3.68, 2.93, 43.1], [-4.16, 5.15, 42.66], [-5.78, 1.97, 42.42], [-7.13, 4.79, 42.0], [-0.29, 1.86, 41.42], [-1.64, 4.89, 41.04], [-3.31, 2.21, 40.77], [-3.76, 5.84, 40.33], [-8.11, 5.83, 40.31], [-1.52, 2.96, 39.92], [-5.87, 2.95, 39.9], [-6.33, 0.72, 39.46], [-8.0, 3.9, 39.2], [-1.05, 1.06, 38.81], [-2.5, 3.99, 38.22], [-3.85, 0.96, 37.81], [-5.48, 3.64, 37.58], [-5.95, 0.01, 37.14], [-2.02, 0.03, 37.11], [-3.7, 2.9, 36.71], [-8.06, 2.93, 36.69], [-0.24, 5.15, 36.25], [-1.87, 1.97, 36.01], [-3.21, 4.79, 35.59], [-4.67, 1.86, 35.01], [-6.02, 4.89, 34.63], [-7.68, 2.21, 34.37], [-8.15, 5.86, 33.94], [-4.17, 5.85, 33.91], [-5.92, 2.95, 33.49], [-1.87, 2.98, 33.59], [-2.35, 0.74, 33.1], [-4.06, 3.88, 32.82], [-5.27, 1.09, 32.34], [-6.67, 3.83, 31.62], [-8.03, 0.93, 31.67], [-1.71, 3.78, 31.28], [-1.76, 0.13, 30.85], [-6.34, 5.85, 30.73], [-8.2, 2.97, 30.08], [-3.93, 3.08, 30.62], [-4.53, 5.12, 29.82], [-6.02, 1.8, 29.16], [-7.94, 5.16, 29.44]], "relaxed_positions_A": [[-4.14, 0.44, 7.57], [-2.06, 1.59, 6.92], [-2.07, 2.96, 9.02], [-4.14, 4.42, 9.19], [-4.14, 0.05, 11.25], [-2.07, 1.51, 11.16], [-2.07, 2.93, 13.26], [-4.15, 4.4, 13.26], [-4.15, 0.0, 15.34], [-2.07, 1.47, 15.34], [-2.07, 2.93, 17.41], [-4.15, 4.4, 17.41], [-4.15, 0.0, 19.48], [-2.07, 1.47, 19.48], [-2.07, 2.93, 21.55], [-4.15, 4.4, 21.55], [-4.17, 0.02, 23.61], [-2.08, 1.44, 23.58], [-2.12, 2.83, 25.67], [-4.1, 4.42, 25.68], [-4.05, 5.77, 27.8], [-2.18, 1.57, 27.81], [-8.28, 0.44, 7.57], [-6.21, 1.59, 6.92], [-6.21, 2.96, 9.02], [-8.28, 4.42, 9.19], [-8.29, 0.05, 11.25], [-6.21, 1.51, 11.16], [-6.22, 2.93, 13.26], [0.0, 4.4, 13.26], [0.0, 0.0, 15.34], [-6.22, 1.47, 15.34], [-6.22, 2.93, 17.41], [0.0, 4.4, 17.41], [0.0, 0.0, 19.48], [-6.22, 1.47, 19.48], [-6.22, 2.93, 21.55], [0.0, 4.4, 21.55], [-8.28, 0.02, 23.6], [-6.23, 1.51, 23.69], [-6.21, 3.09, 25.72], [-0.08, 4.37, 25.63], [-0.13, 0.15, 27.51], [-6.15, 1.37, 27.62], [-1.58, 3.73, 50.65], [-3.26, 0.74, 50.47], [-4.97, 3.51, 50.14], [-5.41, 5.61, 49.78], [-1.55, 5.62, 49.69], [-3.14, 2.71, 49.56], [-7.68, 2.81, 49.64], [-7.87, 5.06, 49.1], [-1.27, 1.69, 48.71], [-2.65, 4.61, 48.17], [-4.04, 1.86, 47.73], [-5.49, 4.99, 47.46], [-7.11, 2.26, 47.32], [-7.63, 0.07, 46.75], [-3.67, 5.84, 46.64], [-5.39, 2.98, 46.35], [-1.5, 2.95, 46.28], [-1.9, 0.71, 45.77], [-3.6, 3.9, 45.58], [-4.94, 1.06, 45.2], [-6.39, 3.99, 44.61], [-7.74, 0.96, 44.2], [-1.08, 3.64, 43.96], [-1.56, 0.0, 43.52], [-5.91, 0.03, 43.49], [-7.6, 2.9, 43.1], [-3.66, 2.92, 43.08], [-4.14, 5.15, 42.63], [-5.76, 1.97, 42.39], [-7.11, 4.79, 41.98], [-0.27, 1.86, 41.4], [-1.62, 4.89, 41.01], [-3.29, 2.21, 40.75], [-3.74, 5.84, 40.31], [-8.09, 5.83, 40.28], [-1.5, 2.96, 39.9], [-5.85, 2.95, 39.87], [-6.31, 0.72, 39.44], [-7.98, 3.9, 39.17], [-1.03, 1.06, 38.79], [-2.48, 3.99, 38.2], [-3.83, 0.96, 37.79], [-5.46, 3.64, 37.55], [-5.93, 0.0, 37.11], [-1.99, 0.03, 37.08], [-3.68, 2.9, 36.69], [-8.04, 2.92, 36.67], [-0.22, 5.15, 36.22], [-1.85, 1.97, 35.98], [-3.19, 4.79, 35.57], [-4.65, 1.86, 34.99], [-6.0, 4.89, 34.6], [-7.64, 2.17, 34.39], [-8.13, 5.84, 33.92], [-4.16, 5.84, 33.89], [-5.91, 2.94, 33.47], [-1.86, 2.98, 33.54], [-2.35, 0.74, 33.08], [-4.05, 3.86, 32.8], [-5.26, 1.08, 32.32], [-6.69, 3.84, 31.62], [-8.03, 0.94, 31.67], [-1.71, 3.78, 31.25], [-1.74, 0.13, 30.83], [-6.35, 5.85, 30.74], [-8.21, 2.98, 30.04], [-3.92, 3.07, 30.58], [-4.56, 5.1, 29.81], [-6.0, 1.79, 29.2], [-7.94, 5.17, 29.44]], "largest_force_eV_per_A": 0.016}, "run_times": ["structure search with the learned potential PET-MAD and D3 (114 atoms): 304 s on 16 vCPUs (AMD EPYC).", "r²SCAN+rVV10 potentials and edges of a bulk crystal in our DFT code, 2 runs (2 to 20 atoms): 13 to 25 s each on 16 vCPUs (Intel Xeon).", "HSE06 band edges of a bulk crystal in our DFT code (2 atoms): 7 s on 16 vCPUs (Intel Xeon).", "HSE06 band edges of a bulk crystal in our DFT code (20 atoms): 13 s on 60 vCPUs (AMD EPYC).", "r²SCAN+rVV10 relaxation of a slab in our DFT code, 3 runs (44 to 114 atoms): 21 to 716 s each on 16 vCPUs (AMD EPYC).", "r²SCAN+rVV10 single point of a slab in our DFT code, 3 runs (44 to 114 atoms): 29 to 235 s each on 16 vCPUs (AMD EPYC, Intel Xeon)."]}